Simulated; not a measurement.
{"formula": "Fr3RbSe2", "space_group": "P-4m2", "property": "orbital make-up of the electronic states", "method": {"name": "r²SCAN+rVV10, with Löwdin's projections of the states", "program": "our DFT code", "known_error": "In our tests on 61 crystals, our DFT code and VASP agreed within 0.05 eV on a centre and 1 point on a share nine times in ten, but another choice of orbitals often changes a share by 10 to 60% of itself, and typically moves a centre by 0.1 eV, or by 0.3 for an early metal's d and 0.7 for a metal's p."}, "notes": ["Our DFT code projects the states on free atoms' orbitals, made orthogonal by Löwdin's method, and our own script averages over energy, so counts and shares are approximate.", "A shell's centre is the mean energy of the middle 80% of its filled states, over all its element's atoms, and its marks are the means around their 10% and 90% points. Its count includes its share of the bonds, so a formally empty shell has one too.", "Energies are from the valence-band top, and states are counted down to −17 eV. A shell may have gaps between its marks, so its centre is a mean and needn't be a level. Weight in a distant band can pull a mark far out, and the centre too.", "The shares of the highest filled and the lowest empty state are means over any states that are degenerate with them. Those within 0.3 eV can differ, since a flatter band nearby can outweigh that state.", "These states are calculated without spin–orbit coupling, which would split Rb 4p and Se 4p.", "The remaining notes are on the crystal's structure and ground state.", "Nearly all the compounds of Fr from which the hull is built are copies of like elements' compounds, so a missing competing phase is likelier than usual.", "The gap in r²SCAN+rVV10 is typically 20 to 30% too narrow, by our tests."], "caution": "Some of these results are doubtful; see the notes after them.", "values": {"filled_shells": {"Rb 4p": {"electrons_per_atom": 6.0, "centre_eV": -11.39, "lower_mark_eV": -11.5, "upper_mark_eV": -11.0}, "Se 4p": {"electrons_per_atom": 5.4, "centre_eV": -0.46, "lower_mark_eV": -0.8, "upper_mark_eV": -0.2}}, "shares_within_0.3_eV_of_the_valence_band_top_percent": {"Se 4p": 92, "the rest": 8}, "shares_within_0.3_eV_of_the_conduction_band_bottom_percent": {"Se 4p": 4, "the rest": 96}, "shares_of_the_highest_filled_state_percent": {"Se 4p": 93, "the rest": 7}, "shares_of_the_lowest_empty_state_percent": {"the rest": 100}}, "structure": {"cell": {"a": 5.935, "c": 8.386}, "sites": [["Fr", "1a", 0, 0, 0], ["Fr", "1b", 0.5, 0.5, 0], ["Fr", "1c", 0.5, 0.5, 0.5], ["Rb", "1d", 0, 0, 0.5], ["Se", "2g", 0, 0.5, 0.2583]], "relaxed_in": "r²SCAN+rVV10", "starting_structure": "a guess, made by putting other elements into another crystal's structure, with its cell estimated from like compounds, by learned potentials and a fit to DFT's volumes"}, "ground_state": {"method": "r²SCAN+rVV10", "program": "our DFT code", "energy_above_hull_meV_per_atom": 30, "magnetic_order": "none"}, "notes_on_the_results": {"notes": ["The highest energy at which Rb 4p holds most of the states is −11.32 eV, and the next band begins 0.50 eV above that.", "The rest of the states lies in shells that aren't named, such as most elements' outer s, or in no orbital, as between the atoms. At the conduction-band bottom it is so large that the named shells are a poor description. Most metals' empty p shells aren't projected on, so their neighbours' counts and shares take in part of that weight."]}, "run_times": {"this_property": ["Our DFT code, r²SCAN+rVV10 single point with density of states (6 atoms, 75 k-points, 700-point k-mesh for the density of states): 57 s on 16 vCPUs (Intel Xeon)."]}}